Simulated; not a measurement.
{"material": "Pnma LaAsTe(101) on P6₃/mmc SrCuAs(10-10)", "family": "junctions of semiconductors and insulators", "design": {"substrate": "SrCuAs", "film": "LaAsTe", "fit": 1}, "method": "One abrupt interface between two stoichiometric slabs in vacuum, at 0 K, with the film strained to the substrate. Indices are on the axes of each space group's standard setting. Each crystal was relaxed beforehand in r²SCAN+rVV10 in VASP. The learned potential PET-MAD ranked its faces and endings, and with D3 chose the arrangement, and but for magnetic metals and some other magnets set the film's thinning and inner displacements and each slab's far face, which DFT holds as they are. r²SCAN+rVV10 in our DFT code (PAW, 480 eV, dipole correction) relaxed up to 6 Å on each side of the interface, and the same atoms of each slab alone, for up to three pairs of endings. The values are those of the pair with the highest work of separation less the cost of its two cuts, which is the potential's less what the bare slabs gain in DFT. Band edges are those of the unstrained bulk crystals in HSE06, plus any spin–orbit shift, lined up by the atoms' potentials in each slab's middle, and followed to the interface along any field there. The spin–orbit shifts of SrCuAs and LaAsTe are HSE06's own, on that build. They're how far the whole zone's edges move, against the mean potential, when the coupling is turned on.", "check_against_measurements": {"summary": "The valence offsets were compared with published measurements on 103 pairs, whatever face was measured, and the conduction offsets on 40, many of them derived from measured gaps. They were 0.91 and 0.93 eV off (root mean square). Half of the valence offsets were within 0.38 eV, but 19 missed by over 1 eV, and the worst by 3.9 eV. Sorted afterwards, those with a face that is said to be made neutral by a partly filled plane, or with a warning of a field, did no better than predicting no change, and those with a gap of over 6 eV were about 1.2 eV off. The work and the dipole are unchecked. About a fifth of the library was added after this comparison: most of its magnets, ordered alloys and semimetals, every crystal of over 24 atoms, and those with Pr, Nd or a noble gas.", "properties": {"valence offset": {"bar": "missed, with a mean error in a change of 0.92 eV, against a bar of 0.35 and 1.76 for predicting no change", "least_change_taken_as_resolved": "0.95 eV"}, "conduction offset": {"bar": "missed, with a mean error in a change of 0.70 eV, against a bar of 0.35 and 1.42 for predicting no change", "least_change_taken_as_resolved": "0.95 eV"}}}, "warnings": ["Nothing tests how far the two crystals would react in time, or whether this interface could be grown. Other faces, endings or oxygen contents can give very different values."], "caution": "Some of these results are doubtful; see the notes after them.", "substrate": {"formula": "SrCuAs", "space_group": "P6_3/mmc", "lattice_lengths_A": [4.242, 4.242, 8.512], "face": "(10-10)", "cells_in_the_ending": 1, "outer_planes_before_relaxing": "Cu, As at 1.2 Å, Sr₂ at 2.4 Å", "on_the_relaxed_bare_face": "each element's outermost atom lies at a depth of 0.0 Å for Cu, 0.8 Å for As and 2.1 Å for Sr", "hse06_gap_eV": 0.5, "r2scan_rvv10_gap_without_spin_orbit_coupling_eV": 0.11, "spin_orbit_coupling_included": true, "bare_ionisation_energy_eV": 3.5, "bare_electron_affinity_eV": 3.0}, "film": {"formula": "LaAsTe", "space_group": "Pnma", "lattice_lengths_A": [7.898, 4.183, 10.36], "face": "(101)", "cells_in_the_ending": 1, "outer_planes_before_relaxing": "LaTe, Te at 1.2 Å, LaAs at 2.0 Å, As at 2.5 Å", "on_the_relaxed_bare_face": "each element's outermost atom lies at a depth of 0.0 Å for Te, 0.5 Å for La and 2.1 Å for As", "note": "The lattice lengths are the unstrained crystal's, and the bare levels the strained film's.", "hse06_gap_eV": 0.4, "r2scan_rvv10_gap_without_spin_orbit_coupling_eV": 0.27, "spin_orbit_coupling_included": true, "bare_ionisation_energy_eV": 4.16, "bare_electron_affinity_eV": 3.76}, "fit": "2 cells of LaAsTe(101) on 3 of SrCuAs(10-10), with [010] along [0001], in 108.3 Å² and 204 atoms; the film is strained by +1.7% and −2.3% in the plane and +0.5% along its normal", "values": {"valence_offset_eV": -0.39, "conduction_offset_eV": -0.48, "work_of_separation_J_per_m2": 0.71, "shortest_distance_across_A": 2.39, "interface_dipole_eV": 0.27, "alignment": "staggered (type II), with the lower conduction edge in LaAsTe and the higher valence edge in SrCuAs"}, "standard_errors": {"valence_offset_eV": 0.2, "conduction_offset_eV": 0.2, "interface_dipole_eV": 0.2}, "definitions": {"valence_offset_eV": "The film's valence edge less the substrate's.", "conduction_offset_eV": "The film's conduction edge less the substrate's.", "work_of_separation_J_per_m2": "The energy to part the interface into two relaxed slabs, with the film still strained.", "shortest_distance_across_A": "The shortest distance between an atom of the substrate and one of the film.", "interface_dipole_eV": "How far joining raises the film's levels against the substrate's, from where a common vacuum level puts them.", "standard_errors": "Rough allowances for tied endings, a field in a slab, charge in r²SCAN's bands or a semimetal's gap on the k-mesh. They aren't statistical, and leave out the method's own error."}, "search": ["the learned potential PET-MAD, with D3's dispersion, relaxed 32 placings, and has a work of separation of 0.79 J/m² for this one", "SrCuAs ends, before relaxing and in one cell of its face, in Cu, As at 1.2 Å, Sr₂ at 2.4 Å", "LaAsTe ends, before relaxing and in one cell of its face, in LaTe, Te at 1.2 Å, LaAs at 2.0 Å, As at 2.5 Å"], "other_endings": [], "bonding": "shortest distance across 2.39 Å (Te–Cu, the film's atom first); contacts within 1.17 times their covalent radii and 0.7 Å of both atoms' shortest: Te–Cu 2.8 per nm² at 2.39–2.63 Å, As–Cu 0.9 per nm² at 2.50 Å, La–As 1.8 per nm² at 3.21 Å, Te–Sr 1.8 per nm² at 3.56 Å", "structure": {"cell_A": [[0.0, 8.512, 0.0], [-12.726, 0.0, 0.0], [0.0, 0.0, 61.44]], "symbols": "Cu As Sr Sr Cu As Cu As Sr Sr Cu As Cu As Sr Sr Cu As Cu As Sr Sr Cu As Cu As Sr Sr Cu As Cu As Sr Sr As Cu Cu As Sr Sr Cu As Cu As Sr Sr Cu As Cu As Sr Sr Cu As Cu As Sr Sr Cu As Cu As Sr Sr Cu As Cu As Sr Sr As Cu Cu As Sr Sr Cu As Cu As Sr Sr Cu As Cu As Sr Sr Cu As Cu As Sr Sr Cu As Cu As Sr Sr Cu As Cu As Sr Sr As Cu Te La Te As La As As La As Te La Te Te La Te As La As As La As Te La Te Te La Te As La As As La As Te La Te Te La Te As La As As La As Te La Te Te La Te As La As As La As Te La Te Te La Te As La As As La As Te La Te Te La Te As La As As La As Te La Te Te La Te As La As As La As Te La Te", "substrate_atoms": 108, "positions_from_the_learned_potential_A": [[-6.36, 6.38, 6.65], [-8.48, 6.38, 7.48], [-6.36, 0.02, 8.75], [-6.36, 4.23, 8.75], [-4.24, 6.38, 9.92], [-4.24, 2.13, 9.88], [-6.36, 2.13, 11.14], [-6.36, 6.38, 11.13], [-8.48, 0.0, 12.36], [-8.48, 4.26, 12.36], [-6.36, 6.38, 13.59], [-6.36, 2.13, 13.59], [-8.48, 2.13, 14.81], [-8.48, 6.38, 14.81], [-6.36, 0.0, 16.04], [-6.36, 4.26, 16.04], [-4.24, 6.38, 17.26], [-4.24, 2.13, 17.26], [-6.36, 2.13, 18.49], [-6.36, 6.38, 18.49], [-8.48, 0.0, 19.71], [-8.48, 4.26, 19.71], [-6.36, 6.38, 20.93], [-6.36, 2.13, 20.93], [-8.48, 2.13, 22.16], [-8.48, 6.38, 22.16], [-6.35, 8.5, 23.36], [-6.35, 4.27, 23.36], [-4.2, 6.39, 24.6], [-4.22, 2.13, 24.56], [-6.32, 2.13, 25.7], [-6.31, 6.39, 25.76], [-8.37, 8.37, 26.96], [-8.37, 4.4, 26.96], [-6.26, 2.13, 28.07], [-8.49, 2.13, 28.73], [-2.12, 6.38, 6.65], [-4.24, 6.38, 7.48], [-2.12, 0.02, 8.75], [-2.12, 4.23, 8.75], [-0.0, 6.38, 9.92], [-12.72, 2.13, 9.88], [-2.12, 2.13, 11.14], [-2.12, 6.38, 11.13], [-4.24, 0.0, 12.36], [-4.24, 4.26, 12.36], [-2.12, 6.38, 13.59], [-2.12, 2.13, 13.59], [-4.24, 2.13, 14.81], [-4.24, 6.38, 14.81], [-2.12, 0.0, 16.04], [-2.12, 4.26, 16.04], [-0.0, 6.38, 17.26], [-0.0, 2.13, 17.26], [-2.12, 2.13, 18.49], [-2.12, 6.38, 18.49], [-4.24, 0.0, 19.71], [-4.24, 4.26, 19.71], [-2.12, 6.38, 20.93], [-2.12, 2.13, 20.93], [-4.24, 2.13, 22.16], [-4.24, 6.38, 22.16], [-2.11, 8.5, 23.39], [-2.11, 4.27, 23.39], [-12.72, 6.38, 24.66], [-0.03, 2.13, 24.61], [-2.15, 2.13, 25.82], [-2.13, 6.38, 25.87], [-4.24, 8.48, 27.12], [-4.24, 4.29, 27.12], [-2.23, 2.13, 28.19], [-4.26, 2.14, 29.54], [-10.6, 6.38, 6.65], [-0.0, 6.38, 7.48], [-10.6, 0.02, 8.75], [-10.6, 4.23, 8.75], [-8.49, 6.38, 9.92], [-8.48, 2.13, 9.88], [-10.6, 2.13, 11.14], [-10.61, 6.38, 11.13], [-12.73, 0.0, 12.36], [-12.73, 4.26, 12.36], [-10.6, 6.38, 13.59], [-10.6, 2.13, 13.59], [-12.73, 2.13, 14.81], [-12.73, 6.38, 14.81], [-10.6, 0.0, 16.04], [-10.6, 4.26, 16.04], [-8.48, 6.38, 17.26], [-8.48, 2.13, 17.26], [-10.6, 2.13, 18.49], [-10.6, 6.38, 18.49], [-12.73, 0.0, 19.71], [-12.73, 4.26, 19.71], [-10.6, 6.38, 20.93], [-10.6, 2.13, 20.93], [-12.73, 2.13, 22.16], [-12.73, 6.38, 22.16], [-10.63, 8.5, 23.4], [-10.63, 4.27, 23.4], [-8.5, 6.39, 24.59], [-8.49, 2.13, 24.59], [-10.63, 2.13, 25.78], [-10.63, 6.38, 25.93], [-0.13, 0.0, 27.18], [-0.13, 4.25, 27.17], [-10.73, 2.12, 28.19], [-0.19, 2.12, 29.59], [-11.22, 8.51, 54.79], [-8.87, 6.38, 54.26], [-5.82, 6.35, 53.55], [-2.4, 8.49, 52.68], [-12.66, 6.36, 52.69], [-8.14, 8.51, 52.16], [-9.6, 6.37, 51.47], [-5.05, 8.48, 51.23], [-2.52, 6.35, 51.17], [-11.99, 8.49, 50.32], [-8.89, 8.5, 49.17], [-6.46, 6.36, 49.11], [-3.15, 8.48, 48.38], [-0.72, 6.35, 48.32], [-10.36, 6.34, 47.2], [-7.05, 0.0, 46.38], [-4.59, 6.38, 46.36], [-0.07, 0.04, 45.91], [-1.48, 6.3, 45.27], [-9.69, 8.46, 44.83], [-7.23, 6.32, 44.8], [-3.93, 8.5, 43.98], [-0.84, 8.5, 42.86], [-11.13, 6.36, 42.8], [-7.83, 8.48, 42.07], [-5.39, 6.35, 42.01], [-2.31, 6.34, 40.89], [-11.73, 0.0, 40.07], [-9.26, 6.38, 40.04], [-4.75, 0.04, 39.6], [-6.16, 6.3, 38.96], [-1.65, 8.46, 38.51], [-11.91, 6.32, 38.49], [-8.61, 8.5, 37.67], [-5.52, 8.5, 36.55], [-3.09, 6.36, 36.49], [-12.51, 8.48, 35.76], [-10.07, 6.35, 35.7], [-6.98, 6.36, 34.58], [-3.62, 8.44, 33.56], [-1.15, 6.36, 33.58], [-9.4, 8.44, 33.4], [-10.82, 6.37, 32.77], [-6.24, 8.4, 32.26], [-3.76, 6.37, 32.02], [-0.63, 8.43, 30.95], [-10.27, 0.05, 30.6], [-7.87, 6.37, 29.85], [-11.22, 4.25, 54.79], [-8.87, 2.12, 54.26], [-5.82, 2.09, 53.55], [-2.4, 4.23, 52.68], [-12.66, 2.11, 52.69], [-8.14, 4.25, 52.16], [-9.6, 2.11, 51.47], [-5.05, 4.23, 51.23], [-2.52, 2.1, 51.17], [-11.99, 4.23, 50.32], [-8.89, 4.24, 49.17], [-6.46, 2.11, 49.11], [-3.15, 4.23, 48.38], [-0.72, 2.1, 48.32], [-10.36, 2.08, 47.2], [-7.05, 4.26, 46.38], [-4.59, 2.13, 46.36], [-0.07, 4.3, 45.91], [-1.48, 2.05, 45.27], [-9.69, 4.2, 44.83], [-7.23, 2.07, 44.8], [-3.93, 4.25, 43.98], [-0.84, 4.24, 42.86], [-11.13, 2.11, 42.8], [-7.83, 4.23, 42.07], [-5.39, 2.1, 42.01], [-2.31, 2.08, 40.89], [-11.73, 4.26, 40.07], [-9.26, 2.13, 40.04], [-4.75, 4.3, 39.6], [-6.16, 2.05, 38.96], [-1.65, 4.2, 38.51], [-11.91, 2.07, 38.49], [-8.61, 4.25, 37.67], [-5.52, 4.24, 36.55], [-3.09, 2.11, 36.49], [-12.51, 4.23, 35.76], [-10.07, 2.1, 35.7], [-6.92, 2.11, 34.58], [-3.62, 4.27, 33.56], [-1.18, 2.11, 33.5], [-9.4, 4.28, 33.39], [-10.85, 2.11, 32.83], [-6.24, 4.33, 32.25], [-3.79, 2.13, 31.94], [-0.63, 4.3, 30.97], [-10.27, 4.19, 30.6], [-7.9, 2.11, 31.07]], "relaxed_positions_A": [[-6.36, 6.38, 6.65], [-8.48, 6.38, 7.48], [-6.36, 0.02, 8.75], [-6.36, 4.23, 8.75], [-4.24, 6.38, 9.92], [-4.24, 2.13, 9.88], [-6.36, 2.13, 11.14], [-6.36, 6.38, 11.13], [-8.48, 0.0, 12.36], [-8.48, 4.26, 12.36], [-6.36, 6.38, 13.59], [-6.36, 2.13, 13.59], [-8.48, 2.13, 14.81], [-8.48, 6.38, 14.81], [-6.36, 0.0, 16.04], [-6.36, 4.26, 16.04], [-4.24, 6.38, 17.26], [-4.24, 2.13, 17.26], [-6.36, 2.13, 18.49], [-6.36, 6.38, 18.49], [-8.48, 0.0, 19.71], [-8.48, 4.26, 19.71], [-6.36, 6.38, 20.93], [-6.36, 2.13, 20.93], [-8.48, 2.13, 22.16], [-8.48, 6.38, 22.16], [-6.35, 8.5, 23.37], [-6.35, 4.27, 23.37], [-4.21, 6.39, 24.58], [-4.23, 2.13, 24.57], [-6.33, 2.13, 25.71], [-6.3, 6.39, 25.76], [-8.38, 8.36, 26.98], [-8.38, 4.4, 26.98], [-6.25, 2.13, 28.1], [-8.47, 2.13, 28.77], [-2.12, 6.38, 6.65], [-4.24, 6.38, 7.48], [-2.12, 0.02, 8.75], [-2.12, 4.23, 8.75], [-0.0, 6.38, 9.92], [-12.72, 2.13, 9.88], [-2.12, 2.13, 11.14], [-2.12, 6.38, 11.13], [-4.24, 0.0, 12.36], [-4.24, 4.26, 12.36], [-2.12, 6.38, 13.59], [-2.12, 2.13, 13.59], [-4.24, 2.13, 14.81], [-4.24, 6.38, 14.81], [-2.12, 0.0, 16.04], [-2.12, 4.26, 16.04], [0.0, 6.38, 17.26], [0.0, 2.13, 17.26], [-2.12, 2.13, 18.49], [-2.12, 6.38, 18.49], [-4.24, 0.0, 19.71], [-4.24, 4.26, 19.71], [-2.12, 6.38, 20.93], [-2.12, 2.13, 20.93], [-4.24, 2.13, 22.16], [-4.24, 6.38, 22.16], [-2.11, 8.5, 23.4], [-2.11, 4.27, 23.4], [-12.73, 6.38, 24.64], [-0.02, 2.13, 24.61], [-2.15, 2.13, 25.79], [-2.13, 6.38, 25.85], [-4.23, 8.48, 27.09], [-4.23, 4.3, 27.09], [-2.21, 2.13, 28.18], [-4.24, 2.14, 29.49], [-10.6, 6.38, 6.65], [-0.0, 6.38, 7.48], [-10.6, 0.02, 8.75], [-10.6, 4.23, 8.75], [-8.49, 6.38, 9.92], [-8.48, 2.13, 9.88], [-10.6, 2.13, 11.14], [-10.61, 6.38, 11.13], [-12.73, 0.0, 12.36], [-12.73, 4.26, 12.36], [-10.6, 6.38, 13.59], [-10.6, 2.13, 13.59], [-12.73, 2.13, 14.81], [-12.73, 6.38, 14.81], [-10.6, 0.0, 16.04], [-10.6, 4.26, 16.04], [-8.48, 6.38, 17.26], [-8.48, 2.13, 17.26], [-10.6, 2.13, 18.49], [-10.6, 6.38, 18.49], [-12.73, 0.0, 19.71], [-12.73, 4.26, 19.71], [-10.6, 6.38, 20.93], [-10.6, 2.13, 20.93], [-12.73, 2.13, 22.16], [-12.73, 6.38, 22.16], [-10.63, 8.5, 23.41], [-10.63, 4.27, 23.41], [-8.5, 6.38, 24.58], [-8.49, 2.13, 24.61], [-10.64, 2.13, 25.78], [-10.64, 6.38, 25.89], [-0.13, -0.01, 27.18], [-0.13, 4.27, 27.19], [-10.72, 2.12, 28.19], [-0.16, 2.12, 29.55], [-11.18, 8.51, 54.81], [-8.84, 6.39, 54.28], [-5.79, 6.36, 53.57], [-2.37, 8.49, 52.7], [-12.63, 6.37, 52.71], [-8.11, 8.51, 52.18], [-9.57, 6.37, 51.49], [-5.01, 8.49, 51.25], [-2.49, 6.36, 51.19], [-11.96, 8.49, 50.34], [-8.86, 8.5, 49.19], [-6.42, 6.37, 49.13], [-3.12, 8.49, 48.4], [-0.68, 6.36, 48.34], [-10.32, 6.34, 47.22], [-7.01, 0.01, 46.4], [-4.55, 6.39, 46.37], [-0.04, 0.04, 45.93], [-1.45, 6.31, 45.29], [-9.66, 8.46, 44.84], [-7.2, 6.33, 44.82], [-3.9, 8.51, 44.0], [-0.81, 8.5, 42.88], [-11.1, 6.37, 42.82], [-7.8, 8.49, 42.09], [-5.36, 6.36, 42.03], [-2.28, 6.34, 40.91], [-11.69, 0.01, 40.09], [-9.23, 6.39, 40.06], [-4.71, 0.04, 39.61], [-6.13, 6.31, 38.98], [-1.61, 8.46, 38.53], [-11.87, 6.33, 38.51], [-8.57, 8.51, 37.69], [-5.49, 8.5, 36.57], [-3.05, 6.37, 36.51], [-12.48, 8.49, 35.78], [-10.04, 6.36, 35.72], [-6.97, 6.37, 34.61], [-3.6, 8.4, 33.66], [-1.11, 6.36, 33.6], [-9.4, 8.43, 33.4], [-10.81, 6.37, 32.8], [-6.23, 8.42, 32.29], [-3.77, 6.36, 32.12], [-0.67, 8.45, 30.92], [-10.3, 0.03, 30.59], [-7.84, 6.37, 29.89], [-11.18, 4.25, 54.81], [-8.84, 2.13, 54.28], [-5.79, 2.1, 53.57], [-2.37, 4.24, 52.7], [-12.63, 2.11, 52.71], [-8.11, 4.26, 52.18], [-9.57, 2.11, 51.49], [-5.01, 4.23, 51.25], [-2.49, 2.1, 51.19], [-11.96, 4.23, 50.34], [-8.86, 4.25, 49.19], [-6.42, 2.11, 49.13], [-3.12, 4.23, 48.4], [-0.68, 2.1, 48.34], [-10.32, 2.09, 47.22], [-7.01, 4.26, 46.4], [-4.55, 2.13, 46.37], [-0.04, 4.3, 45.93], [-1.45, 2.05, 45.29], [-9.66, 4.21, 44.84], [-7.2, 2.07, 44.82], [-3.9, 4.25, 44.0], [-0.81, 4.25, 42.88], [-11.1, 2.11, 42.82], [-7.8, 4.23, 42.09], [-5.36, 2.1, 42.03], [-2.28, 2.09, 40.91], [-11.69, 4.26, 40.09], [-9.23, 2.13, 40.06], [-4.71, 4.3, 39.61], [-6.13, 2.05, 38.98], [-1.61, 4.21, 38.53], [-11.87, 2.07, 38.51], [-8.57, 4.25, 37.69], [-5.49, 4.25, 36.57], [-3.05, 2.11, 36.51], [-12.48, 4.23, 35.78], [-10.04, 2.1, 35.72], [-6.91, 2.11, 34.63], [-3.61, 4.3, 33.64], [-1.17, 2.1, 33.47], [-9.41, 4.3, 33.4], [-10.82, 2.11, 32.86], [-6.24, 4.32, 32.28], [-3.86, 2.14, 31.97], [-0.66, 4.28, 30.94], [-10.29, 4.2, 30.59], [-7.97, 2.11, 31.11]], "largest_force_eV_per_A": 0.025}, "notes_on_the_results": {"warnings": ["In r²SCAN's narrower gaps the two crystals' bands overlap, so charge that passes between them may make the offsets too small.", "The comparison with measurements had no search of the whole zone, and took every spin–orbit shift from r²SCAN, so it doesn't test how the edges of SrCuAs and LaAsTe are found here."]}, "run_times": ["structure search with the learned potential PET-MAD and D3 (204 atoms): 248 s on 16 vCPUs (AMD EPYC).", "r²SCAN+rVV10 potentials and edges of a bulk crystal in our DFT code, 2 runs (6 to 12 atoms): 8 to 10 s each on 16 vCPUs (AMD EPYC, Intel Xeon).", "HSE06 band edges of a bulk crystal in our DFT code, 2 runs (6 to 12 atoms): 10 to 24 s each on 16 vCPUs (AMD EPYC).", "r²SCAN+rVV10 relaxation of a slab in our DFT code, 3 runs (96 to 204 atoms): 246 to 1,284 s each on 16 vCPUs (Intel Xeon).", "r²SCAN+rVV10 single point of a slab in our DFT code (204 atoms): 275 s on 60 vCPUs (AMD EPYC).", "r²SCAN+rVV10 single point of a slab in our DFT code, 2 runs (96 to 108 atoms): 124 to 173 s each on 16 vCPUs (Intel Xeon).", "HSE06 band edges of SrCuAs, at listed points and over the zone, in our DFT code (6 atoms): 15 s on 16 vCPUs (AMD EPYC).", "HSE06 band edges of SrCuAs over the zone, without and with spin–orbit coupling, each started from r²SCAN, in our DFT code (6 atoms): 135 s on 16 vCPUs (Intel Xeon).", "HSE06 band edges of LaAsTe, at listed points and over the zone, in our DFT code (12 atoms): 36 s on 16 vCPUs (AMD EPYC).", "HSE06 band edges of LaAsTe over the zone, without and with spin–orbit coupling, each started from r²SCAN, in our DFT code (12 atoms): 912 s on 16 vCPUs (Intel Xeon)."]}